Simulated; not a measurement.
{"series": "Solutes and the host's own atoms diffusing along the Σ11 (113)[1-10] symmetric tilt boundary of Co (fcc)", "what_changes": "the moving element", "about": "These values are gathered from the members' own records, and the series may have further members that aren't given here. A pair of members is compared in the methods that have both. The methods disagree on it if two put it in opposite orders, each by more than any stated margin, and it's otherwise too close to tell if one is within that margin. Signs are counted likewise. A percentage is null where the mean size is within the margin. Agreement between methods doesn't show that they're right.", "quantities": [{"quantity": "activation energy in the easiest direction, in eV", "methods_and_checks": ["Each activation energy counts from the lowest state in its own cell, so a boundary that binds the mover can have a higher one than the crystal and still carry more. H, B, C, N and O were made to travel only as interstitials. This sort missed its lab check, of activation energies in metals. Differences between guests in one metal were off by 0.41 eV, or 148% of their measured size. Differences between metals' self-diffusion were off by 0.50 eV, or 54% of their measured size. Most guests' measurements are of the triple product, which includes segregation, and were compared with the route's top over the guest in the perfect crystal. The median of three of our higher-energy boundaries stood for a polycrystal. Each was taken in its easiest direction, though a real polycrystal needs the harder ones too."], "members": [{"member": "H"}, {"member": "B"}, {"member": "C"}, {"member": "N"}, {"member": "O"}, {"member": "F"}, {"member": "P"}, {"member": "S"}, {"member": "Ti"}, {"member": "Mn"}, {"member": "Co's own atoms"}, {"member": "Ni"}, {"member": "Cu"}, {"member": "Ru"}, {"member": "W"}]}, {"quantity": "segregation energy of the lowest state, in eV (negative where it's bound)", "methods_and_checks": ["Each activation energy counts from the lowest state in its own cell, so a boundary that binds the mover can have a higher one than the crystal and still carry more. H, B, C, N and O were made to travel only as interstitials. This sort missed its lab check, of activation energies in metals. Differences between guests in one metal were off by 0.41 eV, or 148% of their measured size. Differences between metals' self-diffusion were off by 0.50 eV, or 54% of their measured size. Most guests' measurements are of the triple product, which includes segregation, and were compared with the route's top over the guest in the perfect crystal. The median of three of our higher-energy boundaries stood for a polycrystal. Each was taken in its easiest direction, though a real polycrystal needs the harder ones too."], "members": [{"member": "H"}, {"member": "B"}, {"member": "C"}, {"member": "N"}, {"member": "O"}, {"member": "F"}, {"member": "P"}, {"member": "S"}, {"member": "Ti"}, {"member": "Mn"}, {"member": "Ni"}, {"member": "Cu"}, {"member": "Ru"}, {"member": "W"}]}, {"quantity": "activation energy in the easiest direction less the perfect crystal's, in eV", "methods_and_checks": ["Each activation energy counts from the lowest state in its own cell, so a boundary that binds the mover can have a higher one than the crystal and still carry more. H, B, C, N and O were made to travel only as interstitials. This sort missed its lab check, of activation energies in metals. Differences between guests in one metal were off by 0.41 eV, or 148% of their measured size. Differences between metals' self-diffusion were off by 0.50 eV, or 54% of their measured size. Most guests' measurements are of the triple product, which includes segregation, and were compared with the route's top over the guest in the perfect crystal. The median of three of our higher-energy boundaries stood for a polycrystal. Each was taken in its easiest direction, though a real polycrystal needs the harder ones too."], "members": [{"member": "H"}, {"member": "B"}, {"member": "C"}, {"member": "N"}, {"member": "O"}, {"member": "F"}, {"member": "P"}, {"member": "S"}, {"member": "Ti"}, {"member": "Mn"}, {"member": "Co's own atoms"}, {"member": "Ni"}, {"member": "Cu"}, {"member": "Ru"}, {"member": "W"}]}, {"quantity": "activation energy of that mover's dilute flux in the easiest direction less the perfect crystal's, in eV (with the segregation energy counted)", "methods_and_checks": ["Each activation energy counts from the lowest state in its own cell, so a boundary that binds the mover can have a higher one than the crystal and still carry more. H, B, C, N and O were made to travel only as interstitials. This sort missed its lab check, of activation energies in metals. Differences between guests in one metal were off by 0.41 eV, or 148% of their measured size. Differences between metals' self-diffusion were off by 0.50 eV, or 54% of their measured size. Most guests' measurements are of the triple product, which includes segregation, and were compared with the route's top over the guest in the perfect crystal. The median of three of our higher-energy boundaries stood for a polycrystal. Each was taken in its easiest direction, though a real polycrystal needs the harder ones too."], "members": [{"member": "H"}, {"member": "B"}, {"member": "C"}, {"member": "N"}, {"member": "O"}, {"member": "F"}, {"member": "P"}, {"member": "S"}, {"member": "Ti"}, {"member": "Mn"}, {"member": "Ni"}, {"member": "Cu"}, {"member": "Ru"}, {"member": "W"}]}]}